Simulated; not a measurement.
{"formula": "HfTa3B4", "space_group": "Pmm2", "property": "orbital make-up of the electronic states", "method": {"name": "r²SCAN, with Löwdin's projections of the states", "program": "our DFT code", "known_error": "In our tests on 61 crystals, our DFT code and VASP agreed within 0.05 eV on a centre and 1 point on a share nine times in ten, but another choice of orbitals often changes a share by 10 to 60% of itself, and typically moves a centre by 0.1 eV, or by 0.3 for an early metal's d and 0.7 for a metal's p."}, "notes": ["Our DFT code projects the states on free atoms' orbitals, made orthogonal by Löwdin's method, and our own script averages over energy, so counts and shares are approximate.", "A shell's centre is the mean energy of the middle 80% of its filled states, over all its element's atoms, and its marks are the means around their 10% and 90% points. Its count includes its share of the bonds, so a formally empty shell has one too.", "Energies are from the Fermi level, and states are counted down to −17 eV. A shell may have gaps between its marks, so its centre is a mean and needn't be a level. Weight in a distant band can pull a mark far out, and the centre too.", "Densities of states are of both spins, and are converged to about 5%, except beside narrow peaks and in dips. Those at the Fermi level are averaged over about 0.1 eV, so beside a steep edge they take in its tail.", "The rest of the states lies in shells that aren't named, such as most elements' outer s, or in no orbital, as between the atoms. Most metals' empty p shells aren't projected on, so their neighbours' counts and shares take in part of that weight.", "These states are calculated without spin–orbit coupling, which would split Hf 5d and Ta 5d."], "values": {"filled_shells": {"Hf 5d": {"electrons_per_atom": 3.1, "centre_eV": -2.72, "lower_mark_eV": -7.4, "upper_mark_eV": -0.6}, "Ta 5d": {"electrons_per_atom": 3.9, "centre_eV": -2.95, "lower_mark_eV": -7.2, "upper_mark_eV": -0.7}, "B 2p": {"electrons_per_atom": 2.5, "centre_eV": -4.28, "lower_mark_eV": -8.5, "upper_mark_eV": -1.9}}, "states_at_the_fermi_level_per_eV_per_atom": 0.21, "mean_states_per_eV_per_atom_in_ranges_from_the_fermi_level": {"−1.5 to 0 eV": 0.41, "−0.3 to 0 eV": 0.26, "0 to 0.3 eV": 0.18, "0 to 1.5 eV": 0.21}, "shares_at_the_fermi_level_percent": {"Ta 5d": 68, "Hf 5d": 17, "B 2p": 11, "the rest": 4}, "states_at_the_fermi_level_per_eV_per_atom_of_its_element": {"Hf 5d": 0.28, "Ta 5d": 0.37, "B 2p": 0.045}}, "structure": {"cell": {"a": 3.165, "b": 3.311, "c": 8.851}, "sites": [["Hf", "1a", 0, 0, 0], ["Ta", "1b", 0, 0.5, 0.4992], ["Ta", "1c", 0.5, 0, 0.7049], ["Ta", "1d", 0.5, 0.5, 0.2141], ["B", "1a", 0, 0, 0.2977], ["B", "1b", 0, 0.5, 0.7894], ["B", "1c", 0.5, 0, 0.4148], ["B", "1d", 0.5, 0.5, 0.9018]], "relaxed_in": "r²SCAN", "starting_structure": "a guess, made by putting other elements into another crystal's structure, and relaxing or resizing it with learned potentials"}, "ground_state": {"method": "r²SCAN", "program": "our DFT code", "energy_above_hull_meV_per_atom": 1, "magnetic_order": "none"}, "notes_on_the_results": {"notes": ["Within 1.5 eV of the Fermi level the density of states, per eV and atom and averaged over about 0.1 eV, is highest (0.69) at −1.10 eV. It stays above half of that from −1.38 to −0.63 eV. Within 1.5 eV of the Fermi level it is lowest (0.13) at +0.45 eV."]}, "run_times": {"this_property": ["Our DFT code, r²SCAN single point with density of states (8 atoms, 484 k-points, 3,360-point k-mesh for the density of states): 26 s on 16 vCPUs (AMD EPYC)."]}}